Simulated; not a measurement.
{"formula": "CsAt2", "space_group": "I4/mmm", "property": "orbital make-up of the electronic states", "method": {"name": "r²SCAN+rVV10, with Löwdin's projections of the states", "program": "our DFT code", "known_error": "In our tests on 61 crystals, our DFT code and VASP agreed within 0.05 eV on a centre and 1 point on a share nine times in ten, but another choice of orbitals often changes a share by 10 to 60% of itself, and typically moves a centre by 0.1 eV, or by 0.3 for an early metal's d and 0.7 for a metal's p."}, "notes": ["Our DFT code projects the states on free atoms' orbitals, made orthogonal by Löwdin's method, and our own script averages over energy, so counts and shares are approximate.", "A shell's centre is the mean energy of the middle 80% of its filled states, over all its element's atoms, and its marks are the means around their 10% and 90% points. Its count includes its share of the bonds, so a formally empty shell has one too.", "Energies are from the valence-band top, and states are counted down to −17 eV. A shell may have gaps between its marks, so its centre is a mean and needn't be a level. Weight in a distant band can pull a mark far out, and the centre too.", "The shares of the highest filled and the lowest empty state are means over any states that are degenerate with them. Those within 0.3 eV can differ, since a flatter band nearby can outweigh that state.", "The rest of the states lies in shells that aren't named, such as most elements' outer s, or in no orbital, as between the atoms. Most metals' empty p shells aren't projected on, so their neighbours' counts and shares take in part of that weight.", "The empty d shell of Cs isn't projected on, so the other atoms' shares take in part of that weight.", "These states are calculated without spin–orbit coupling, which would split At 6p and Cs 5p.", "The remaining notes are on the crystal's structure and ground state.", "Nearly all the compounds of At from which the hull is built are copies of like elements' compounds, so a missing competing phase is likelier than usual.", "Spin–orbit coupling, left out unless a result names it, is strong in At. In our r²SCAN tests it raised four astatides' formation energies by 0.2 eV per At atom, lowered KAtF₄'s by as much, and narrowed the astatides' gaps by up to 0.9 eV.", "The gap in r²SCAN+rVV10 is typically 20 to 30% too narrow, by our tests.", "With spin–orbit coupling a gap in r²SCAN+rVV10 is usually too narrow, so it needn't be nearer the real one than the gap without."], "values": {"filled_shells": {"Cs 5p": {"electrons_per_atom": 6.0, "centre_eV": -7.88, "lower_mark_eV": -8.0, "upper_mark_eV": -7.8}, "At 6p": {"electrons_per_atom": 5.4, "centre_eV": -1.33, "lower_mark_eV": -3.1, "upper_mark_eV": -0.3}}, "shares_within_0.3_eV_of_the_valence_band_top_percent": {"At 6p": 97, "the rest": 3}, "shares_within_0.3_eV_of_the_conduction_band_bottom_percent": {"At 6p": 93, "the rest": 7}, "shares_of_the_highest_filled_state_percent": {"At 6p": 96, "the rest": 4}, "shares_of_the_lowest_empty_state_percent": {"At 6p": 85, "the rest": 15}}, "structure": {"cell": {"a": 5.148, "c": 25.026}, "sites": [["Cs", "4e", 0, 0, 0.1415], ["At", "4e", 0, 0, 0.3031], ["At", "4e", 0, 0, 0.4386]], "relaxed_in": "r²SCAN+rVV10", "starting_structure": "a guess, made by putting other elements into another crystal's structure, with its cell estimated from like compounds, by learned potentials and a fit to DFT's volumes"}, "ground_state": {"method": "r²SCAN+rVV10", "program": "our DFT code", "energy_above_hull_meV_per_atom": 33, "magnetic_order": "none"}, "notes_on_the_results": {"notes": ["The highest energy at which Cs 5p holds most of the states is −7.76 eV, and the next band begins 3.85 eV above that.", "The remaining notes are on the crystal's structure and ground state.", "The crystal's relaxation began in space group P-1 with 6 atoms in the primitive cell, and ended within 0.03 Å of the higher symmetry of space group I4/mmm."]}, "run_times": {"this_property": ["Our DFT code, r²SCAN+rVV10 single point with density of states (6 atoms, 75 k-points, 605-point k-mesh for the density of states): 44 s on 16 vCPUs (Intel Xeon)."]}}